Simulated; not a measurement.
{"formula": "Lu2CAt2", "space_group": "P-3m1", "property": "phonon spectrum", "method": {"name": "harmonic phonons by finite displacements in r²SCAN+rVV10", "program": "The DFT code for the forces and phonopy 4.13 for the interpolation, with our own scripts for the force constants and sums", "known_error": "In our tests of r²SCAN on insulators without moments, the highest optical frequency at Γ, without any longitudinal shift, was typically 1.3% from the measured one (91 crystals) and the entropy at 298 K 1.2% (62), with nine in ten within about 6 and 4%, but one soft polar mode was 30% too low."}, "notes": ["The force constants are from frozen waves at 4 distinct wavevectors, on a superlattice that is at least 7 Å across. The softest waves were calculated again with more k-points.", "The band gap in r²SCAN+rVV10 is too small for Born charges, so the LO–TO splitting is left out near Γ, and the top of each band of modes may be too low. So may the highest frequency, and any gap between the bands may be too wide or not be real.", "The sums over the modes are given whether or not the crystal survives to each temperature, and leave out anharmonicity and thermal expansion.", "An instability between the calculated wavevectors could be missed, as could a weak one to a uniform strain.", "The Debye temperature is that of a Debye spectrum with the same mean frequency, and can lie far from the usual one, which rests on the sound waves.", "The dispersion's lines are in the reciprocal axes of the conventional cell, and run from Γ up to the wave that doubles the primitive cell. A point with * is interpolated, which is least sure for the lowest branches, and can make a real mode imaginary. On a superlattice under 10 Å across, a low mode with * can be off by half or more, as one was in our test of HfVGe. Without the LO–TO splitting, its longitudinal modes may be too low at ζ = 0, and any interpolated point is less sure.", "The vibrations are calculated without spin–orbit coupling, which can shift them with such heavy atoms.", "The remaining notes are on the crystal's structure and ground state.", "Nearly all the compounds of At from which the hull is built are copies of like elements' compounds, so a missing competing phase is likelier than usual.", "Spin–orbit coupling, left out unless a result names it, is strong in At. In our r²SCAN tests it raised four astatides' formation energies by 0.2 eV per At atom, lowered KAtF₄'s by as much, and narrowed the astatides' gaps by up to 0.9 eV.", "With spin–orbit coupling a gap in r²SCAN+rVV10 is usually too narrow, so it needn't be nearer the real one than the gap without."], "caution": "Some of these results are doubtful; see the notes after them.", "structure": {"cell": {"a": 3.813, "c": 10.541}, "sites": [["Lu", "2d", "1/3", "2/3", 0.1176], ["C", "1a", 0, 0, 0], ["At", "2d", "1/3", "2/3", 0.6722]], "relaxed_in": "r²SCAN+rVV10", "starting_structure": "a guess, made by putting other elements into another crystal's structure, with its cell estimated from like compounds, by learned potentials and a fit to DFT's volumes"}, "values": {"has_imaginary_modes": false, "highest_frequency_cm-1": 501, "optical_frequencies_at_gamma_cm-1": [45, 45, 61, 61, 78, 93, 93, 125, 185, 282, 282, 469], "frequencies_at_zone_boundary_cm-1": {"A": [10, 10, 25, 43, 43, 62, 62, 73, 93, 93, 131, 184, 282, 282, 501], "L": [57, 64, 65, 74, 81, 84, 87, 101, 106, 120, 137, 164, 298, 373, 471], "M": [59, 62, 67, 72, 81, 84, 87, 100, 108, 120, 137, 163, 298, 374, 471]}, "dispersion_cm-1": {"(ζ, 0, 0)": {"ζ = 0": [0, 0, 0, 45, 45, 61, 61, 79, 93, 93, 125, 185, 282, 282, 469], "ζ = 1/8*": [19, 25, 43, 49, 59, 64, 64, 86, 93, 98, 125, 179, 284, 316, 457], "ζ = 1/4*": [42, 45, 57, 61, 70, 77, 81, 91, 98, 108, 132, 165, 290, 385, 427], "ζ = 3/8*": [57, 58, 64, 67, 76, 84, 88, 97, 107, 116, 141, 157, 296, 388, 449], "ζ = 1/2": [59, 62, 67, 72, 81, 84, 87, 100, 108, 120, 137, 163, 298, 374, 471]}, "(ζ, ζ, 0)": {"ζ = 0": [0, 0, 0, 45, 45, 61, 61, 79, 93, 93, 125, 185, 282, 282, 469], "ζ = 1/6*": [45, 56, 56, 65, 76, 81, 82, 94, 101, 119, 129, 159, 305, 398, 415], "ζ = 1/4*": [55, 65, 71, 72, 80, 93, 96, 101, 106, 128, 137, 147, 346, 379, 432], "ζ = 1/3*": [59, 59, 77, 84, 84, 95, 100, 104, 104, 135, 138, 138, 363, 404, 404], "ζ = 1/2": [59, 62, 67, 72, 81, 84, 87, 100, 108, 120, 137, 163, 298, 374, 471]}, "(0, 0, ζ)": {"ζ = 0": [0, 0, 0, 45, 45, 61, 61, 79, 93, 93, 125, 185, 282, 282, 469], "ζ = 1/8*": [4, 4, 9, 44, 44, 61, 61, 78, 93, 93, 126, 184, 282, 282, 474], "ζ = 1/4*": [7, 7, 17, 44, 44, 62, 62, 76, 93, 93, 128, 184, 282, 282, 486], "ζ = 3/8*": [9, 9, 23, 43, 43, 62, 62, 74, 93, 93, 130, 184, 282, 282, 496], "ζ = 1/2": [10, 10, 25, 43, 43, 62, 62, 73, 93, 93, 131, 184, 282, 282, 501]}}, "density_of_states": {"bin_width_cm-1": 25, "percent_of_modes": [1, 4, 25, 22, 13, 9, 5, 1, 0, 0, 0, 3, 2, 1, 3, 3, 2, 3, 2, 0]}, "mean_frequency_cm-1": 148, "mean_frequency_by_element_cm-1": {"Lu": 105, "C": 373, "At": 78}, "debye_temperature_of_the_mean_frequency_K": 283, "widest_gap_cm-1": 97, "branch_groups": [{"branches": 12, "range_cm-1": [0, 185], "kinetic_energy_percent": {"At": 50, "Lu": 50}}, {"branches": 3, "range_cm-1": [282, 501], "kinetic_energy_percent": {"C": 99}}], "zero_point_energy_meV_per_atom": 27.5, "vibrational_free_energy_meV_per_atom": {"50 K": 26, "100 K": 19, "200 K": -7, "298 K": -44, "600 K": -201, "1000 K": -469}, "vibrational_entropy_J_per_K_mol_atoms": {"50 K": 7.4, "100 K": 17.9, "200 K": 31.8, "298 K": 40.9, "600 K": 57.7, "1000 K": 70.3}, "isochoric_heat_capacity_J_per_K_mol_atoms": {"50 K": 11.9, "100 K": 17.9, "200 K": 22.0, "298 K": 23.4, "600 K": 24.5, "1000 K": 24.8}, "isochoric_specific_heat_at_298_K_J_per_g_K": 0.15, "mean_on_site_force_constant_N_per_m": {"Lu": 132, "C": 102, "At": 83}, "rms_displacement_along_one_axis_at_298_K_Å": {"Lu": 0.088, "C": 0.095, "At": 0.095}, "rms_displacement_along_one_axis_at_0_K_Å": {"Lu": 0.033, "C": 0.064, "At": 0.034}, "rms_displacement_by_axis_at_298_K_Å": {"Lu": {"c": 0.085, "perpendicular to c": 0.09}, "C": {"c": 0.097, "perpendicular to c": 0.094}, "At": {"c": 0.101, "perpendicular to c": 0.092}}}, "ground_state": {"method": "r²SCAN+rVV10", "program": "dft", "energy_above_hull_meV_per_atom": 0, "magnetic_order": "none"}, "notes_on_the_results": {"notes": ["With so small a gap the electrons are smeared by 0.15 eV, as a metal's are, which can put some of them across it.", "The zone's boundary is listed only where a wave doubles the cell. The softest mode there has 52% of its kinetic energy on At and 47% on Lu, and moves the atoms mostly perpendicular to c.", "The displacements are rough, since they rest on long waves that slide layers, chains or molecules past one another.", "The remaining notes are on the crystal's structure and ground state.", "In r²SCAN+rVV10, a gap as narrow as this crystal's is often half the real one, or less.", "Spin–orbit coupling takes the ground state's density of states at the Fermi level from 0.00 to 0.15 per eV per atom."]}, "run_times": {"this_property": ["r²SCAN+rVV10 single point (5 atoms, 1,152 k-points): 80 s on 4 vCPUs (Intel Xeon).", "r²SCAN+rVV10 single point, 25 runs: from 44 s (5 atoms, 3,200 k-points) to 17 min (10 atoms, 1,600 k-points) on 16 vCPUs, summing to 2.6 h.", "phonopy, phonon spectrum and thermal properties from given force constants (5 atoms): 2 s on 4 vCPUs (AMD EPYC).", "phonopy, phonon density of states from given force constants (5 atoms): 2 s on 4 vCPUs (AMD EPYC).", "phonopy, phonon dispersion from given force constants (5 atoms): 2 s on 4 vCPUs (AMD EPYC).", "Together these used 41 vCPU-hours."]}}